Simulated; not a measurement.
{"series": "Br in conducting nitrides, at vacancies", "what_changes": "the host", "about": "These values are gathered from the members' own records, and the series may have further members that aren't given here. A pair of members is compared in the methods that have both. The methods disagree on it if two put it in opposite orders, each by more than any stated margin, and it's otherwise too close to tell if one is within that margin. Signs are counted likewise. A percentage is null where the mean size is within the margin. Agreement between methods doesn't show that they're right.", "quantities": [{"quantity": "the static solution energy from the guest's element, with the removed atom going to its own pure element, in eV", "methods_and_checks": ["The guest's element is taken as Br₂ gas, which is not its standard state. Calculated in VASP, in an ideal crystal, at r²SCAN's structures, which began from learned potentials' searches. The other methods are single points. We found no sound measurement for this sort of guest and host, so these values are unchecked."], "members": [{"member": "TiN (N site)", "note": "Its own record lists a doubt.", "r²SCAN": 6.96, "r²SCAN+rVV10": 6.98, "PBEsol": 6.62, "RPBE": 6.37}, {"member": "TiN (Ti site)", "note": "Its own record lists a doubt.", "r²SCAN": 10.62, "r²SCAN+rVV10": 10.55, "PBEsol": 10.66, "RPBE": 10.36}, {"member": "Ti₂N (N site)", "r²SCAN": 6.53, "r²SCAN+rVV10": 6.52, "PBEsol": 6.26, "RPBE": 6.2}, {"member": "Ti₂N (Ti site)", "r²SCAN": 4.18, "r²SCAN+rVV10": 4.07, "PBEsol": 4.07, "RPBE": 4.34}, {"member": "ordered TiAlN₂ (Al site)", "note": "That vacancy isn't a plain one: when alone a host atom takes another element's site, and with the guest a host atom takes another element's site. Its own record lists a doubt.", "r²SCAN": 8.83, "r²SCAN+rVV10": 8.7, "PBEsol": 8.43, "RPBE": 8.37}, {"member": "ordered TiAlN₂ (N site)", "note": "Its own record lists a doubt.", "r²SCAN": 7.95, "r²SCAN+rVV10": 7.91, "PBEsol": 7.27, "RPBE": 7.14}, {"member": "ordered TiAlN₂ (Ti site)", "note": "That vacancy isn't a plain one: when alone a host atom takes another element's site, and with the guest a host atom takes another element's site. Its own record lists a doubt.", "r²SCAN": 10.02, "r²SCAN+rVV10": 9.91, "PBEsol": 9.85, "RPBE": 9.65}, {"member": "ZrN (N site)", "note": "Its own record lists a doubt.", "r²SCAN": 6.42, "r²SCAN+rVV10": 6.38, "PBEsol": 6.12, "RPBE": 6.03}, {"member": "ZrN (Zr site)", "note": "Its own record lists a doubt.", "r²SCAN": 6.91, "r²SCAN+rVV10": 6.85, "PBEsol": 7.54, "RPBE": 7.17}, {"member": "orthorhombic MoN (Mo site)", "note": "That vacancy isn't a plain one: with the guest a host atom leaves its site. Its own record lists a doubt.", "r²SCAN": 6.46, "r²SCAN+rVV10": 6.5, "PBEsol": 6.7, "RPBE": 6.38}, {"member": "orthorhombic MoN (N site)", "note": "Its own record lists a doubt.", "r²SCAN": 6.0, "r²SCAN+rVV10": 6.02, "PBEsol": 6.22, "RPBE": 5.88}, {"member": "HfN (Hf site)", "note": "Its own record lists a doubt.", "r²SCAN": 6.41, "r²SCAN+rVV10": 6.41, "PBEsol": 7.01, "RPBE": 6.45}, {"member": "HfN (N site)", "note": "Its own record lists a doubt.", "r²SCAN": 7.73, "r²SCAN+rVV10": 7.72, "PBEsol": 7.32, "RPBE": 7.23}, {"member": "Ta₂N (N site)", "note": "This crystal has empty places, and in the lowest interstitial at least one of its atoms has left its own site, which may take a high barrier. By the quicker settings, the guest in the undisturbed crystal lies about 0.2 eV higher, and would have a higher solution energy, a stronger binding to vacancies and perhaps a lower barrier, by up to that much. N has 2 kinds of site, and its lowest vacancy found is on the Wyckoff site 2d with or without the guest. Its own record lists a doubt.", "r²SCAN": 8.64, "r²SCAN+rVV10": 8.64, "PBEsol": 8.37, "RPBE": 8.24}, {"member": "Ta₂N (Ta site)", "note": "This crystal has empty places, and in the lowest interstitial at least one of its atoms has left its own site, which may take a high barrier. By the quicker settings, the guest in the undisturbed crystal lies about 0.2 eV higher, and would have a higher solution energy, a stronger binding to vacancies and perhaps a lower barrier, by up to that much. Its own record lists a doubt.", "r²SCAN": 4.25, "r²SCAN+rVV10": 4.13, "PBEsol": 4.11, "RPBE": 4.46}, {"member": "Ta₄N₅ (N site)", "note": "This crystal has empty places, and in the lowest interstitial at least one of its atoms has left its own site, which may take a high barrier. By the quicker settings, the guest in the undisturbed crystal lies about 1.3 eV higher, and would have a higher solution energy, a stronger binding to vacancies and perhaps a lower barrier, by up to that much. N has 2 kinds of site, and its lowest vacancy found is on the Wyckoff site 8h alone, and on the site 2b with the guest, so the binding energy includes that move. Its own record lists a doubt.", "r²SCAN": 4.95, "r²SCAN+rVV10": 4.95, "PBEsol": 5.09, "RPBE": 4.91}, {"member": "Ta₄N₅ (Ta site)", "note": "This crystal has empty places, and in the lowest interstitial at least one of its atoms has left its own site, which may take a high barrier. By the quicker settings, the guest in the undisturbed crystal lies about 1.3 eV higher, and would have a higher solution energy, a stronger binding to vacancies and perhaps a lower barrier, by up to that much. That vacancy isn't a plain one: with the guest a host atom leaves its site. Its own record lists a doubt.", "r²SCAN": 7.33, "r²SCAN+rVV10": 7.33, "PBEsol": 8.03, "RPBE": 7.57}, {"member": "ε-TaN (N site)", "note": "Its own record lists a doubt.", "r²SCAN": 9.22, "r²SCAN+rVV10": 9.2, "PBEsol": 8.81, "RPBE": 8.68}, {"member": "ε-TaN (Ta site)", "note": "Ta has 2 kinds of site, and its lowest vacancy found is on the Wyckoff site 2d alone, and on the site 1a with the guest, so the binding energy includes that move. Its own record lists a doubt.", "r²SCAN": 7.3, "r²SCAN+rVV10": 7.16, "PBEsol": 6.65, "RPBE": 7.0}, {"member": "θ-TaN (N site)", "note": "Its own record lists a doubt.", "r²SCAN": 8.37, "r²SCAN+rVV10": 8.35, "PBEsol": 7.9, "RPBE": 7.94}, {"member": "θ-TaN (Ta site)", "note": "Its own record lists a doubt.", "r²SCAN": 8.16, "r²SCAN+rVV10": 8.03, "PBEsol": 7.36, "RPBE": 7.68}, {"member": "NbO-type WN (N site)", "note": "This crystal has empty places, and in the lowest interstitial at least one of its atoms has left its own site, which may take a high barrier. The values assume that such an atom stays near, though it may go off altogether and leave the guest with a vacancy. By the quicker settings, the guest in the undisturbed crystal lies about 4.9 eV higher, and would have a higher solution energy, a stronger binding to vacancies and perhaps a lower barrier, by up to that much. Its own record lists a doubt.", "r²SCAN": 5.4, "r²SCAN+rVV10": 5.38, "PBEsol": 5.24, "RPBE": 5.18}, {"member": "NbO-type WN (W site)", "note": "This crystal has empty places, and in the lowest interstitial at least one of its atoms has left its own site, which may take a high barrier. The values assume that such an atom stays near, though it may go off altogether and leave the guest with a vacancy. By the quicker settings, the guest in the undisturbed crystal lies about 4.9 eV higher, and would have a higher solution energy, a stronger binding to vacancies and perhaps a lower barrier, by up to that much. That vacancy isn't a plain one: with the guest a host atom leaves its site. Its own record lists a doubt.", "r²SCAN": 4.72, "r²SCAN+rVV10": 4.64, "PBEsol": 4.92, "RPBE": 5.01}], "agreement": {"margin": 0.03, "all methods": {"on_each_member's_sign": {"agree": 23, "disagree": 0}, "on_each_pair's_order": {"agree": 231, "disagree": 19, "too_close_to_tell": 3}}, "r²SCAN+rVV10 against r²SCAN": {"on_each_member's_sign": {"agree": 23, "disagree": 0}, "on_each_pair's_order": {"agree": 250, "disagree": 0, "too_close_to_tell": 3}, "mean_difference": -0.0448, "mean_absolute_difference_as_percent_of_the_mean_size": 0.7, "mean_absolute_difference_in_changes_between_members_as_percent_of_their_mean_size": 3.1}, "PBEsol against r²SCAN": {"on_each_member's_sign": {"agree": 23, "disagree": 0}, "on_each_pair's_order": {"agree": 232, "disagree": 18, "too_close_to_tell": 3}, "mean_difference": -0.122, "mean_absolute_difference_as_percent_of_the_mean_size": 5.1, "mean_absolute_difference_in_changes_between_members_as_percent_of_their_mean_size": 23.2}, "RPBE against r²SCAN": {"on_each_member's_sign": {"agree": 23, "disagree": 0}, "on_each_pair's_order": {"agree": 239, "disagree": 10, "too_close_to_tell": 4}, "mean_difference": -0.223, "mean_absolute_difference_as_percent_of_the_mean_size": 4.6, "mean_absolute_difference_in_changes_between_members_as_percent_of_their_mean_size": 17.5}}}, {"quantity": "the static binding energy of an interstitial guest to the vacancy, positive where they attract, in eV", "methods_and_checks": ["Calculated in VASP, in an ideal crystal, at r²SCAN's structures, which began from learned potentials' searches. The other methods are single points. We found no sound measurement for this sort of guest and host, so these values are unchecked."], "members": [{"member": "TiN (N site)", "note": "Its own record lists a doubt.", "r²SCAN": 6.91, "r²SCAN+rVV10": 7.04, "PBEsol": 6.64, "RPBE": 6.16}, {"member": "TiN (Ti site)", "note": "Its own record lists a doubt.", "r²SCAN+rVV10": 3.46, "PBEsol": 3.45, "RPBE": 2.85}, {"member": "Ti₂N (N site)", "r²SCAN": 1.85, "r²SCAN+rVV10": 1.8, "PBEsol": 1.96, "RPBE": 1.81}, {"member": "Ti₂N (Ti site)", "r²SCAN": 3.53, "r²SCAN+rVV10": 3.57, "PBEsol": 3.51, "RPBE": 3.38}, {"member": "ordered TiAlN₂ (Al site)", "note": "That vacancy isn't a plain one: when alone a host atom takes another element's site, and with the guest a host atom takes another element's site. Its own record lists a doubt.", "r²SCAN+rVV10": 2.28, "PBEsol": 2.42, "RPBE": 1.92}, {"member": "ordered TiAlN₂ (N site)", "note": "Its own record lists a doubt.", "r²SCAN": 6.22, "r²SCAN+rVV10": 6.3, "PBEsol": 5.87, "RPBE": 5.5}, {"member": "ordered TiAlN₂ (Ti site)", "note": "That vacancy isn't a plain one: when alone a host atom takes another element's site, and with the guest a host atom takes another element's site. Its own record lists a doubt.", "r²SCAN+rVV10": 2.34, "PBEsol": 2.43, "RPBE": 1.94}, {"member": "ZrN (N site)", "note": "Its own record lists a doubt.", "r²SCAN": 5.97, "r²SCAN+rVV10": 6.07, "PBEsol": 6.21, "RPBE": 5.61}, {"member": "ZrN (Zr site)", "note": "Its own record lists a doubt.", "r²SCAN": 4.6, "r²SCAN+rVV10": 4.78, "PBEsol": 4.81, "RPBE": 4.23}, {"member": "orthorhombic MoN (Mo site)", "note": "That vacancy isn't a plain one: with the guest a host atom leaves its site. Its own record lists a doubt.", "r²SCAN+rVV10": 2.54, "PBEsol": 2.62, "RPBE": 2.33}, {"member": "orthorhombic MoN (N site)", "note": "Its own record lists a doubt.", "r²SCAN": 4.06, "r²SCAN+rVV10": 4.18, "PBEsol": 4.03, "RPBE": 3.59}, {"member": "HfN (Hf site)", "note": "Its own record lists a doubt.", "r²SCAN": 5.11, "r²SCAN+rVV10": 5.33, "PBEsol": 5.34, "RPBE": 4.74}, {"member": "HfN (N site)", "note": "Its own record lists a doubt.", "r²SCAN": 5.78, "r²SCAN+rVV10": 5.93, "PBEsol": 6.19, "RPBE": 5.36}, {"member": "Ta₂N (N site)", "note": "This crystal has empty places, and in the lowest interstitial at least one of its atoms has left its own site, which may take a high barrier. By the quicker settings, the guest in the undisturbed crystal lies about 0.2 eV higher, and would have a higher solution energy, a stronger binding to vacancies and perhaps a lower barrier, by up to that much. N has 2 kinds of site, and its lowest vacancy found is on the Wyckoff site 2d with or without the guest. Its own record lists a doubt.", "r²SCAN": 2.31, "r²SCAN+rVV10": 2.32, "PBEsol": 2.39, "RPBE": 2.2}, {"member": "Ta₂N (Ta site)", "note": "This crystal has empty places, and in the lowest interstitial at least one of its atoms has left its own site, which may take a high barrier. By the quicker settings, the guest in the undisturbed crystal lies about 0.2 eV higher, and would have a higher solution energy, a stronger binding to vacancies and perhaps a lower barrier, by up to that much. Its own record lists a doubt.", "r²SCAN": 5.82, "r²SCAN+rVV10": 5.96, "PBEsol": 5.92, "RPBE": 5.6}, {"member": "Ta₄N₅ (N site)", "note": "This crystal has empty places, and in the lowest interstitial at least one of its atoms has left its own site, which may take a high barrier. By the quicker settings, the guest in the undisturbed crystal lies about 1.3 eV higher, and would have a higher solution energy, a stronger binding to vacancies and perhaps a lower barrier, by up to that much. N has 2 kinds of site, and its lowest vacancy found is on the Wyckoff site 8h alone, and on the site 2b with the guest, so the binding energy includes that move. Its own record lists a doubt.", "r²SCAN": 4.31, "r²SCAN+rVV10": 4.2, "PBEsol": 4.12, "RPBE": 4.18}, {"member": "Ta₄N₅ (Ta site)", "note": "This crystal has empty places, and in the lowest interstitial at least one of its atoms has left its own site, which may take a high barrier. By the quicker settings, the guest in the undisturbed crystal lies about 1.3 eV higher, and would have a higher solution energy, a stronger binding to vacancies and perhaps a lower barrier, by up to that much. That vacancy isn't a plain one: with the guest a host atom leaves its site. Its own record lists a doubt.", "r²SCAN": 1.05, "r²SCAN+rVV10": 0.99, "PBEsol": 1.27, "RPBE": 1.25}, {"member": "ε-TaN (N site)", "note": "Its own record lists a doubt.", "r²SCAN": 3.59, "r²SCAN+rVV10": 3.62, "PBEsol": 3.46, "RPBE": 3.24}, {"member": "ε-TaN (Ta site)", "note": "Ta has 2 kinds of site, and its lowest vacancy found is on the Wyckoff site 2d alone, and on the site 1a with the guest, so the binding energy includes that move. Its own record lists a doubt.", "r²SCAN": 4.95, "r²SCAN+rVV10": 5.15, "PBEsol": 5.27, "RPBE": 4.52}, {"member": "θ-TaN (N site)", "note": "Its own record lists a doubt.", "r²SCAN": 8.54, "r²SCAN+rVV10": 8.68, "PBEsol": 8.5, "RPBE": 7.81}, {"member": "θ-TaN (Ta site)", "note": "Its own record lists a doubt.", "r²SCAN": 7.28, "r²SCAN+rVV10": 7.54, "PBEsol": 7.71, "RPBE": 6.92}, {"member": "NbO-type WN (N site)", "note": "This crystal has empty places, and in the lowest interstitial at least one of its atoms has left its own site, which may take a high barrier. The values assume that such an atom stays near, though it may go off altogether and leave the guest with a vacancy. By the quicker settings, the guest in the undisturbed crystal lies about 4.9 eV higher, and would have a higher solution energy, a stronger binding to vacancies and perhaps a lower barrier, by up to that much. Its own record lists a doubt.", "r²SCAN": 2.85, "r²SCAN+rVV10": 2.85, "PBEsol": 2.73, "RPBE": 2.73}, {"member": "NbO-type WN (W site)", "note": "This crystal has empty places, and in the lowest interstitial at least one of its atoms has left its own site, which may take a high barrier. The values assume that such an atom stays near, though it may go off altogether and leave the guest with a vacancy. By the quicker settings, the guest in the undisturbed crystal lies about 4.9 eV higher, and would have a higher solution energy, a stronger binding to vacancies and perhaps a lower barrier, by up to that much. That vacancy isn't a plain one: with the guest a host atom leaves its site. Its own record lists a doubt.", "r²SCAN": 4.55, "r²SCAN+rVV10": 4.6, "PBEsol": 4.37, "RPBE": 4.18}]}]}